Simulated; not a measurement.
{"formula": "HfPtIn", "space_group": "P-62c", "property": "Bader charges", "method": {"name": "r²SCAN, with Bader's analysis of the density", "program": "our DFT code", "known_error": "In our tests on over 100 crystals, our DFT code's and VASP's mean charges of an element differed by 0.01 e in the median, and by about 0.3 e at most, in perchlorates, where our DFT code's match a calculation with all the electrons."}, "notes": ["Sites are numbered by element in the order of the structure's list, and are given only where an element's atoms differ by 0.05 e or more.", "A Bader charge is not an oxidation state: in a salt it's usually smaller, and in an alloy it also counts how the atoms share the space.", "Our own script averages the atoms' charges, and gives any maximum of the density on a bond between two like atoms of a non-metal or metalloid to those atoms.", "Electrons between the atoms, as in an electride, count as an atom's unless the density has a maximum there.", "The values leave out spin–orbit coupling."], "caution": "The crystal's structure or ground state is in some doubt; see the notes after the results.", "values": {"mean_charges_e": {"Hf": 1.75, "Pt": -1.92, "In": 0.17}, "charges_of_unlike_sites_e": {"Pt1": -1.69, "Pt2": -2.04}, "mean_basin_volumes_Å3": {"Hf": 14.4, "Pt": 24.7, "In": 18.3}}, "structure": {"cell": {"a": 7.429, "c": 7.209}, "sites": [["Hf", "6h", 0.0201, 0.4085, 0.25], ["Pt", "2b", 0, 0, 0.25], ["Pt", "4f", "1/3", "2/3", 0.5368], ["In", "6g", 0.7301, 0, 0]], "relaxed_in": "r²SCAN", "starting_structure": "a guess, made by putting other elements into another crystal's structure, and relaxing or resizing it with learned potentials"}, "ground_state": {"method": "r²SCAN", "program": "our DFT code", "energy_above_hull_meV_per_atom": 1, "magnetic_order": "none"}, "notes_on_the_results": {"notes": ["The remaining notes are on the crystal's structure and ground state.", "Learned potentials relaxed some other structures of this formula and put them higher, and DFT didn't calculate them, so one may still be lower."]}, "run_times": {"this_property": ["Our DFT code, r²SCAN single point with Bader charges (18 atoms, 7×7×7 k-mesh): 40 s on 16 vCPUs (Intel Xeon)."]}}